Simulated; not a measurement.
{"formula": "Rb5Te3", "space_group": "I4/m", "property": "Bader charges", "method": {"name": "r²SCAN+rVV10, with Bader's analysis of the density", "program": "our DFT code", "known_error": "In our tests on over 100 crystals, our DFT code's and VASP's mean charges of an element differed by 0.01 e in the median, and by about 0.3 e at most, in perchlorates, where our DFT code's match a calculation with all the electrons."}, "notes": ["Sites are numbered by element in the order of the structure's list, and are given only where an element's atoms differ by 0.05 e or more.", "A Bader charge is not an oxidation state: in a salt it's usually smaller, and in an alloy it also counts how the atoms share the space.", "Our own script averages the atoms' charges, and gives any maximum of the density on a bond between two like atoms of a non-metal or metalloid to those atoms.", "The values leave out spin–orbit coupling.", "The remaining notes are on the crystal's structure and ground state.", "Without spin–orbit coupling, a narrow gap in r²SCAN+rVV10 of a compound of Sb, Te, Hg or Tl can be too wide as well as too narrow.", "With spin–orbit coupling a gap in r²SCAN+rVV10 is usually too narrow, so it needn't be nearer the real one than the gap without."], "structure": {"cell": {"a": 14.204, "c": 6.62}, "sites": [["Rb", "4d", 0, 0.5, 0.25], ["Rb", "8h", 0.0879, 0.2182, 0], ["Rb", "8h", 0.2744, 0.4089, 0], ["Te", "4e", 0, 0, 0.2877], ["Te", "8h", 0.156, 0.6564, 0]], "relaxed_in": "r²SCAN+rVV10", "starting_structure": "a guess, made by putting other elements into another crystal's structure, and relaxing or resizing it with learned potentials"}, "values": {"mean_charges_e": {"Rb": 0.75, "Te": -1.26}, "charges_of_unlike_sites_e": {"Te1": -0.78, "Te2": -1.5}, "mean_basin_volumes_Å3": {"Rb": 30.8, "Te": 60.0}}, "ground_state": {"method": "r²SCAN+rVV10", "program": "our DFT code", "energy_above_hull_meV_per_atom": 0, "magnetic_order": "none"}, "run_times": {"this_property": ["Our DFT code, r²SCAN+rVV10 single point with Bader charges (16 atoms, 81 k-points): 21 s on 16 vCPUs (Intel Xeon)."]}}